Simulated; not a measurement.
{"formula": "Bi3AlMo2O12", "space_group": "C2/c", "property": "band gap", "method": {"name": "HSE06, without phonons or spin–orbit coupling, but for the values that name the coupling", "program": "dft", "known_error": "In our tests on 25 oxides of early transition metals to which it gave 2 to 4 eV, HSE06 missed the measured gap, mostly an edge of absorption, by 0.4 eV on average, and was usually too wide."}, "notes": ["HSE06's band edges were sought on its k-mesh, at points where the ground state's bands lie at or near their edges, and where its own levels pointed to a narrower gap. So a place that symmetry doesn't fix is usually taken from those bands, and is only rough.", "The change that spin–orbit coupling makes to the gap is from HSE06 made self-consistent with it.", "HSE06's band edges weren't searched for again with the coupling, so its gap with that may really be narrower.", "Coordinates of k are in the reciprocal axes of the conventional cell."], "caution": "The crystal's structure or ground state is in some doubt; see the notes after the results.", "structure": {"cell": {"a": 16.849, "b": 11.672, "c": 5.211, "beta": 107.73}, "sites": [["Bi", "4e", 0, 0.1527, 0.25], ["Bi", "8f", 0.1467, 0.3887, 0.3993], ["Al", "4e", 0, 0.6252, 0.25], ["Mo", "8f", 0.1702, 0.1278, 0.9278], ["O", "8f", 0.0461, 0.2965, 0.535], ["O", "8f", 0.0833, 0.4524, 0.9801], ["O", "8f", 0.0926, 0.0471, 0.6964], ["O", "8f", 0.1169, 0.2072, 0.1269], ["O", "8f", 0.2173, 0.2132, 0.7387], ["O", "8f", 0.2493, 0.0413, 0.1463]], "relaxed_in": "r²SCAN", "starting_structure": "a guess, made by putting other elements into another crystal's structure, and relaxing or resizing it with learned potentials"}, "values": {"band_gap_eV": 3.79, "gap_type": "indirect", "valence_top_at": "near k = (1.33, 0, −0.38)", "conduction_bottom_at": "near k = (0.33, 0, −0.43)", "least_direct_gap_eV": 3.83, "least_direct_gap_at": "near k = (0.5, 0, −0.43)", "band_gap_with_spin_orbit_eV": 3.65, "least_direct_gap_with_spin_orbit_eV": 3.69}, "ground_state": {"method": "r²SCAN", "program": "dft", "energy_above_hull_meV_per_atom": 1, "band_gap_eV": 3.01, "band_gap_with_spin_orbit_eV": 2.9, "magnetic_order": "none"}, "notes_on_the_results": {"notes": ["At their nearest, the two edges' k-points lie 0.24 Å⁻¹ apart.", "The remaining notes are on the crystal's structure and ground state.", "The ground state's band edges weren't searched for again with spin–orbit coupling, so its gap with that may be too wide."]}, "run_times": {"this_property": ["HSE06 single point with band energies, 2 runs (36 atoms, 12 k-points): 28 s (bands at 3 k-points) and 35 s (bands at 9 k-points) on 16 vCPUs (AMD EPYC).", "HSE06+SOC single point with band energies (36 atoms, 12 k-points, bands at 3 k-points): 2.6 min on 32 vCPUs (AMD EPYC).", "Together these used 99 vCPU-minutes."]}}